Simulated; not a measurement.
{"formula": "Ti2InSb3", "space_group": "P-4m2", "property": "magnetic ground state among collinear orders", "method": {"name": "r²SCAN", "program": "dft", "known_error": "On metals with no moment on V to Ni or in an f shell in our tests, it told rightly whether a magnet has a net moment or is an antiferromagnet in 4 of 7, gave moments to 7 of 18 that have no magnetic order, and made weak magnets' moments several times too large. Its competing phases and elements may have used any of our builds. Put on one zero, their energies agreed within 0.13 meV per atom in nine of ten, but about one magnetic run in fifty ended in another state."}, "notes": ["The moments are spins alone, and a site's is that within a sphere whose radius is about 0.4 of its atom's shortest bond.", "The values with spin–orbit coupling rest on a further run, with no atom moved and the spins started along c. All the others leave it out."], "caution": "Some of these results are doubtful; see the notes after them.", "values": {"magnetic_order": "antiferromagnetic", "kind_of_order_is_decided_in_this_method": true, "net_moment_μB_per_formula_unit": 0.0, "site_moments_μB": {"Ti": [0.37, -0.37]}, "with_spin_orbit": {"sizes_of_spin_moments_μB": {"Ti": 0.37}}, "without_it_on_the_same_k_points": {"sizes_of_spin_moments_μB": {"Ti": 0.37}}, "list_of_orders": [{"order": "the ground state's order (spins opposed in all of the Ti–Ti pairs at 3.95 Å)", "energy_meV_per_magnetic_atom": -8.2}, {"order": "no moments", "energy_meV_per_magnetic_atom": 0}]}, "structure": {"cell": {"a": 3.969, "c": 8.361}, "sites": [["Ti", "2g", 0, 0.5, 0.2679], ["In", "1a", 0, 0, 0], ["Sb", "1b", 0.5, 0.5, 0], ["Sb", "2g", 0, 0.5, 0.6184]], "relaxed_in": "r²SCAN", "starting_structure": "a guess, made by putting other elements into a structure that a learned potential had relaxed, and scaling its cell"}, "ground_state": {"method": "r²SCAN", "program": "dft", "energy_above_hull_meV_per_atom": 164}, "notes_on_the_results": {"notes": ["By their coarse meshes of k-points, the list's energies can be several meV off.", "Spins are opposed in all of the Ti–Ti pairs at 3.97 Å and in half at 4.79 Å. The spins form alternating (110) layers, 2.8 Å apart. Only some starts reach its moments, and DFT often gives such a metal moments that the real one lacks, so this one's may not be real.", "This is the lowest state found from nine collinear starts. The list's distances and energies, per Ti, are from rougher runs with fewer k-points, on the structure relaxed from parallel spins. With the two compared states relaxed and with the full k-points, this state lies 10.1 meV per Ti below the state without moments."]}}